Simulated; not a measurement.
{"property": "local vibrational modes of a defect", "host": "Hf₀.₅Zr₀.₅O₂ in hafnia's polar orthorhombic form, with Hf and Zr in alternate (001) planes", "formula": "HfZrO4", "defect": "N on a site of O paired with W on a site of Hf", "symbol": "N_O–W_Hf", "charge": "+3", "space_group_of_the_host": "Pc", "series": ["Local modes of N on a site of O paired with another defect, in Hf₀.₅Zr₀.₅O₂ in hafnia's polar orthorhombic form, with Hf and Zr in alternate (001) planes", "Local modes of N_O–W_Hf in Hf₀.₅Zr₀.₅O₂ in hafnia's polar orthorhombic form, with Hf and Zr in alternate (001) planes, by charge", "Local modes of N_O–W_Hf(+3) across hosts"], "method": "Every value is calculated by DFT, and not measured, in the plane-wave PAW program VASP 6.6.1, and is in the meta-GGA r²SCAN unless it's under another method's name. The cell has 96 sites, on the lattice of r²SCAN in our DFT code, with one mean-value k-point, a cutoff of 500 eV and the PAW files Hf_sv_GW, N_GW_new, O_GW_new, W_sv_GW and Zr_sv_GW. Its charge has a uniform background, and its forces no correction for that. Each run began with a rough one in PBEsol, from neutral atoms, whose mismatch in charge can set off a BRMIX warning there. The form and spin that it starts from were the lowest at this charge in HSE06, in a search of many sites, shapes and spins in our DFT code, on an earlier build, in which this charge is stable for some Fermi levels. That leaves out states whose carrier spreads into the host's bands. Such a search misses a lower form in about 4% of cases. r²SCAN relaxed that start, and moved the light atom (N#1) by ±0.02 Å along three axes. The other force constants began as the perfect supercell's in r²SCAN, with guessed springs for new bonds. Those that a local mode needs were then calculated, by further moves along it, until at least 95% of it lay along calculated moves. That analysis is by our own code. To compare methods, the screened hybrid HSE06 and the GGAs PBEsol and RPBE were each set to relax the defect in that cell, and to move it there along the highest of those modes, up to three (only the highest of a degenerate set), allowing for a small change in their shape. All keep that one lattice. Each method's own would change its values. There is no dispersion term, spin–orbit coupling, temperature or zero-point expansion of the lattice.", "lab_check": "For modes of heavier atoms, r²SCAN passed a check against 45 measured lines in semiconductors, with none in an oxide. It found no mode for one. Its harmonic values of the rest were 2.0% off on average and 9% at worst, and its changes between defects in one host were 8% off, with the right sign in 269 of the 270 that were over 3%. HSE06 was about 2% off, and PBEsol and RPBE 3 to 4% too low. Over both H and heavier atoms, 45 isotope shifts were 4.6% off. Most of the measured lines were read in abstracts, reviews and tables, and no mode in a gap of the host's bands was among them.", "known_error": "In 95 defects in oxides, nitrides and other crystals with wide gaps, a cell of about twice this size changed local modes by 0.5% on average and 2.6% at most, but for one that relaxed otherwise. A 2×2×2 k-mesh changed those of about 120 defects by 0.2% on average and 3% at most. Harder PAW files at 950 eV changed 115 defects' modes by 0.5% on average and 7% at most. Moving every atom changed three defects' by at most 0.2%. A mode near a band's edge can count as local in one cell and not in another, and one can be missed if it's weakly localised, above all in a gap, or if it lies mostly on a displaced neighbour. Under 1,000 cm⁻¹ HSE06's values, which come from its forces, are now and then rough. ", "definitions": "A local mode here lies outside the perfect crystal's phonon bands (over 1% above their top, or in a gap and 2.5% clear of them), and has at least 30% of its kinetic energy on the light atoms and their neighbours. The defect's other atoms may have modes of their own, which are given apart, and only where they were calculated and lie over 2% above the bands. The point group is that of the atoms within about 3 Å of the defect, to 0.05 Å. Modes that it makes degenerate are given as one, at their mean, since the cell's shape and its k-points can split them, and can lower the point group too. Wavenumbers are harmonic unless they're called anharmonic, and are for each element's commonest isotope. Whether a mode shows in infrared absorption or Raman scattering isn't calculated. A light atom's force constants and own wavenumbers are with every other atom held, along its three principal axes, and aren't lines of a spectrum. Its quartiles are those of the wavenumbers among which its kinetic energy along that axis is shared once all atoms move. Inside the host's bands these are rough, since they rest mostly on the perfect crystal's force constants, and are no sharp lines. A small v is a vacancy.", "notes": ["In the search this charge was stable over less than 0.15 eV of Fermi levels in HSE06, so it may not occur in equilibrium.", "In the search r²SCAN preferred a somewhat different structure, so in r²SCAN this one may be metastable."], "structure_in_r²SCAN": {"shape": "One N lies between the sites, with 1 O at 1.46 Å, 1 W at 1.86 Å and 1 Zr at 2.31 Å. One W lies 0.31 Å from a 7-fold site of Hf, with 1 N at 1.86 Å and 6 O at 1.90 to 2.21 Å. A 3-fold site of O is empty, 1.01 Å from the N and 2.31 Å from the W. Those two atoms are 1.86 Å apart.", "point_group": "C1", "atoms_Å": {"N#1": "0.000 0.000 0.000", "O#2": "1.447 -0.159 0.161", "W#3": "-0.036 -1.559 1.010", "Zr#4": "-0.267 1.427 -1.800"}, "largest_force_left_eV/Å": 0.009}, "electrons_in_r²SCAN": {"net_spin_μB": 0, "least_gap_within_one_spin_at_the_k_point_eV": 2.87, "energies_of_other_net_spins_above_it_unrelaxed_eV": {"2 μB": 2.49}}, "top_of_the_host's_phonon_bands_in_r²SCAN": "784 cm⁻¹, from the force constants of a perfect cell of 144 sites. Those lack the long-range field of the longest longitudinal optical waves, which may lie higher, or in a gap. Without that field a gap among the optical bands can also close, and a mode in it then isn't listed.", "local_modes": [{"r²SCAN_wavenumber_cm⁻¹": 910, "degeneracy": 1, "lies": "16% above the host's phonon bands", "motion": "It mainly stretches W#3–N#1.", "shares_of_its_kinetic_energy": {"N#1": 0.81, "O#2": 0.07, "W#3": 0.03}, "moves_for_a_longest_of_1": {"N#1": "-0.25 0.77 -0.59", "O#2": "0.28 0.01 0.04", "W#3": "0.00 -0.04 0.03"}, "changes_of_bonds_with_those_moves": {"N#1–O#2": 0.67, "N#1–W#3": 1.01, "N#1–Zr#4": -0.97}, "isotopes_in_r²SCAN": [{"change": "¹⁵N in place of ¹⁴N at N#1", "wavenumber_cm⁻¹": 886, "shift_cm⁻¹": -24.2}, {"change": "¹⁸O in place of ¹⁶O at O#2", "wavenumber_cm⁻¹": 908, "shift_cm⁻¹": -2.9}], "by_method_cm⁻¹": {"r²SCAN": 910, "HSE06": 948, "PBEsol": 901, "RPBE": 894}, "methods'_range_as_%_of_their_mean": 5.8}, {"r²SCAN_wavenumber_cm⁻¹": 830, "degeneracy": 1, "lies": "6% above the host's phonon bands, but so near them that the longest longitudinal optical waves, which the cell lacks, may reach it", "shares_of_its_kinetic_energy": {"N#1": 0.49, "O#2": 0.45}, "moves_for_a_longest_of_1": {"N#1": "-0.85 -0.47 0.24", "O#2": "0.88 0.17 0.08"}, "changes_of_bonds_with_those_moves": {"N#1–O#2": 1.62, "N#1–W#3": -0.58, "N#1–Zr#4": 0.38}, "isotopes_in_r²SCAN": [{"change": "¹⁵N in place of ¹⁴N at N#1", "wavenumber_cm⁻¹": 816, "shift_cm⁻¹": -13.8}, {"change": "¹⁸O in place of ¹⁶O at O#2", "wavenumber_cm⁻¹": 808, "shift_cm⁻¹": -21.5}], "by_method_cm⁻¹": {"r²SCAN": 830, "HSE06": 887, "PBEsol": 834, "RPBE": 809}, "methods'_range_as_%_of_their_mean": 9.3}], "light_atoms_in_r²SCAN": [{"atom": "N#1", "neighbours_Å": {"O#2": 1.464, "W#3": 1.858, "Zr#4": 2.312}, "principal_axes": [{"axis": "0.05 -0.80 0.60", "force_constant_eV/Å²": 38.4, "own_wavenumber_cm⁻¹": 864, "quartiles_cm⁻¹": [910, 910, 910]}, {"axis": "0.99 0.11 0.07", "force_constant_eV/Å²": 19.2, "own_wavenumber_cm⁻¹": 610, "quartiles_cm⁻¹": [290, 530, 830]}, {"axis": "-0.12 0.59 0.80", "force_constant_eV/Å²": 7.73, "own_wavenumber_cm⁻¹": 387, "quartiles_cm⁻¹": [280, 380, 470]}]}], "bonds_by_method_Å": {"N#1–O#2": {"r²SCAN": 1.464, "HSE06": 1.437, "PBEsol": 1.447, "RPBE": 1.472}}, "host_crystal": {"primitive_cell_Å": ["0.0000 5.0511 0.0000", "-0.0077 0.0000 5.0781", "5.2654 0.0000 -0.0080"], "supercell_matrices": {"96 sites": [[0, 0, 2], [1, 2, 0], [-2, 0, 1]]}}, "run_times": ["r²SCAN relaxation, force constants and local modes, in VASP, in the small cell (96 atoms): 4,489 s on 16 vCPUs (Intel Xeon).", "HSE06 relaxation and displacements, in VASP, in the small cell (96 atoms): 5,869 s on 32 vCPUs (Intel Xeon).", "PBEsol relaxation and displacements, in VASP, in the small cell (96 atoms): 1,205 s on 16 vCPUs (AMD EPYC).", "RPBE relaxation and displacements, in VASP, in the small cell (96 atoms): 1,271 s on 16 vCPUs (AMD EPYC).", "r²SCAN single point at another spin, in VASP, in the small cell (96 atoms): 295 s on 16 vCPUs (AMD EPYC)."]}